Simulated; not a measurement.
{"formula": "Zr5Mn4Ir", "space_group": "P4/mmm", "property": "orbital make-up of the electronic states", "method": {"name": "r²SCAN, with Löwdin's projections of the states", "program": "our DFT code", "known_error": "In our tests on 61 crystals, our DFT code and VASP agreed within 0.05 eV on a centre and 1 point on a share nine times in ten, but another choice of orbitals often changes a share by 10 to 60% of itself, and typically moves a centre by 0.1 eV, or by 0.3 for an early metal's d and 0.7 for a metal's p."}, "notes": ["Our DFT code projects the states on free atoms' orbitals, made orthogonal by Löwdin's method, and our own script averages over energy, so counts and shares are approximate.", "A shell's centre is the mean energy of the middle 80% of its filled states, over all its element's atoms, and its marks are the means around their 10% and 90% points. Its count includes its share of the bonds, so a formally empty shell has one too.", "Energies are from the Fermi level, and states are counted down to −12 eV, or −17 for Zr 4d. A shell may have gaps between its marks, so its centre is a mean and needn't be a level. Weight in a distant band can pull a mark far out, and the centre too.", "Densities of states are of both spins, and are converged to about 5%, except beside narrow peaks and in dips. Those at the Fermi level are averaged over about 0.1 eV, so beside a steep edge they take in its tail.", "The rest of the states lies in shells that aren't named, such as most elements' outer s, or in no orbital, as between the atoms. Most metals' empty p shells aren't projected on, so their neighbours' counts and shares take in part of that weight.", "These states are calculated without spin–orbit coupling, which would split Ir 5d.", "The remaining notes are on the crystal's structure and ground state.", "r²SCAN can give a metal moments that are too large, or that the real one lacks, and can choose the wrong order.", "r²SCAN's large moments on Mn made several metals' volumes over 5% too large in our tests."], "caution": "The crystal's structure or ground state is in some doubt; see the notes after the results.", "values": {"filled_shells": {"Zr 4d": {"electrons_per_atom": 3.3, "centre_eV": -1.76, "lower_mark_eV": -4.1, "upper_mark_eV": -0.3}, "Mn 3d": {"electrons_per_atom": 5.6, "centre_eV": -2.41, "lower_mark_eV": -3.4, "upper_mark_eV": -0.7}, "Ir 5d": {"electrons_per_atom": 8.0, "centre_eV": -3.44, "lower_mark_eV": -4.8, "upper_mark_eV": -1.7}}, "states_at_the_fermi_level_per_eV_per_atom": 0.83, "mean_states_per_eV_per_atom_in_ranges_from_the_fermi_level": {"−1.5 to 0 eV": 1.08, "−0.3 to 0 eV": 0.85, "0 to 0.3 eV": 0.71, "0 to 1.5 eV": 0.85}, "shares_at_the_fermi_level_percent": {"Zr 4d": 61, "Mn 3d": 22, "Ir 5d": 3, "the rest": 15}, "states_at_the_fermi_level_per_eV_per_atom_of_its_element": {"Zr 4d": 1.01, "Mn 3d": 0.45, "Ir 5d": 0.24}}, "structure": {"cell": {"a": 3.103, "c": 19.38}, "sites": [["Zr", "1a", 0, 0, 0], ["Zr", "2g", 0, 0, 0.2055], ["Zr", "2g", 0, 0, 0.4073], ["Mn", "2h", 0.5, 0.5, 0.1016], ["Mn", "2h", 0.5, 0.5, 0.306], ["Ir", "1d", 0.5, 0.5, 0.5]], "relaxed_in": "r²SCAN", "starting_structure": "a guess, made by putting other elements into a known structure and scaling its cell"}, "ground_state": {"method": "r²SCAN", "program": "our DFT code", "energy_above_hull_meV_per_atom": 141, "magnetic_order": "antiferromagnetic"}, "notes_on_the_results": {"notes": ["Within 1.5 eV of the Fermi level the density of states, per eV and atom and averaged over about 0.1 eV, is highest (1.46) at +1.45 eV. Within 1.5 eV of the Fermi level it is lowest (0.57) at +0.35 eV.", "The remaining notes are on the crystal's structure and ground state.", "The crystal's relaxation moved far from the starting structure."]}, "run_times": {"this_property": ["Our DFT code, r²SCAN single point with density of states (10 atoms, 363 k-points, 1,764-point k-mesh for the density of states, spin-polarised): 49 s on 16 vCPUs (AMD EPYC)."]}}